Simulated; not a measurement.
{"what": "One H atom of 5 eV hits bare Si₀.₅Ge₀.₅(100), with buckled dimers (p(2×2)), along the normal, as an ion from a plasma would", "aimed_at": "point 1 of an evenly scattered sequence", "series": "Other records change one of the energy, the projectile, the angle, the aim and the surface.", "method": "Born–Oppenheimer dynamics on r²SCAN forces from plane-wave PAW DFT in VASP, at a cutoff of 400 eV, with the PAW files Si_GW, Ge_d and H_GW, the Γ point, Gaussian smearing of 0.08 eV and no dipole correction. Our script moved the atoms by velocity Verlet, with a varying time step. The slab was relaxed in r²SCAN, to forces of 0.04 eV/Å, and starts at rest, with no thermal or zero-point motion. The H arrives as a neutral atom with 5 eV far from the surface, and stands for an ion that has been neutralised on its way in. It starts spin-polarised, and the total spin is free to change. The atoms at the slab's back are on weak springs, with friction and a mass of at least 16 daltons, so that they take up the shock as a deep solid would. Atoms over 6.3 Å to the side of the first contact have a weaker friction, which takes up what would have spread sideways, unless the projectile has touched them or they're off their sites. Spin-polarised states are tried as atoms come loose. They're also tried every 70 steps while a bond is broken. From 29 fs on, up to 32 more trials come every four steps while a recoil of B, C, N, O, S, Se, Mo or W that has been torn from its bonds has no moment, or has come back with a high spin (when a lower one is tried), and up to 20 of them every ten steps while a bond is broken and there's no spin. A torn recoil counts as loose. If a trial's state is lower, and the atom or group that gains the moment is loose, that gets the difference back as motion, having been pulled back by too high a state. Otherwise the difference is lost. Whatever comes clear of the slab is taken out of the cell, and its energy is corrected for the rest of its way by calculating it and the slab apart. The run ends 60 fs after the last atom had 1 eV or was on its way out, or at a limit of time or steps. It goes on for up to 510 fs after the hardest collision while a halogen, or a projectile heavier than He, is driven in and most of the energy is potential, since it may then rebound. If a bond has changed, an atom other than H is over 2 Å from its place, or the slab has gained or lost an atom, it's then relaxed with its back held, which is a sudden quench.", "surface": "The slab was cut from the bulk crystal, with 7 atomic layers and an H-capped back. The lowest 2 layers and their H are held. The alloy is one random arrangement, with each layer half Ge and every dimer Si–Ge, whereas Ge gathers at a real face. For this impact it was repeated sideways, to 2 times the area. The cell is Ge₅₆Si₅₆H₃₂, over 245 Å², and 9.5 Å thick. Here only 64 atoms count as its back, and the rest are free.", "known_errors": "This is one trajectory, and no yield or mean. The first collision changes smoothly with the aim and the energy, but what leaves and what damage stays can change wholly with a shift of a few tenths of an Å, as a real surface's vibrations would bring. The surface is undamaged, where one under a plasma is soon disordered. The electrons stay in their ground state, so an ion's neutralisation energy and any heating of the electrons are left out. Along the part of its path that lies no more than 1 Å outside the slab, Lindhard and Scharff's formula puts the projectile's loss to them at 0.8 eV (17% of its energy), which is only a rough guide for so slow an atom. The usual cells' sizes and frictions were tested with the learned potential NEP89 and a ZBL repulsion, on 780 impacts of Ar at 25 to 75 eV on 13 surfaces, against cells of about 800 to 1,500 atoms, which for the amorphous ones were wider but no deeper. The projectile's fate was the same in 97%, and the energy that it kept differed by a mean 0.4% of the impact's. Where either cell lost an atom off its top, both lost as many in about 70%. The counts of broken bonds differed by 28% of their mean. This sort of impact hasn't been checked against measurements.", "doubts": ["Some of these results are doubtful; see the notes after them."], "depths": "Depths count down from the host's top, which is the highest atom of its own elements in the slab at rest, outside any loose molecule, and are negative above that. Bonds are judged by distance.", "first_atoms_near_the_line_of_flight_in_r²SCAN": [{"atom": "Ge", "depth_Å": 0.0, "off_the_line_by_Å": 0.8, "bonded_to": "2 Ge and 1 Si", "its_shortest_bond_Å": 2.46, "Bader_charge_e": 0.07}, {"atom": "Ge", "depth_Å": 1.46, "off_the_line_by_Å": 1.81, "bonded_to": "3 Ge and 1 Si", "its_shortest_bond_Å": 2.35, "Bader_charge_e": -0.14}, {"atom": "Ge", "depth_Å": 1.72, "off_the_line_by_Å": 1.97, "bonded_to": "1 Ge and 3 Si", "its_shortest_bond_Å": 2.38, "Bader_charge_e": -0.32}, {"atom": "Si", "depth_Å": 4.3, "off_the_line_by_Å": 1.89, "bonded_to": "3 Ge and 1 Si", "its_shortest_bond_Å": 2.36, "Bader_charge_e": 0.31}], "outcome_in_r²SCAN": "The H is reflected, and keeps 4.65 eV (92.9% of its energy). Nothing else leaves within 98 fs. No bond is left broken or new.", "the_trajectory_in_r²SCAN": {"fs": 98, "steps": 161, "the_projectile's_greatest_depth_Å": -0.29, "its_closest_approaches_Å": {"Ge": 1.04, "Si": 1.32}, "what_came_clear": [{"what": "H", "through": "the top", "clear_after_fs": 38, "kinetic_energy_far_away_eV": 4.65, "degrees_from_the_normal": 67, "turned_by_degrees": 113, "cost_of_the_rest_of_its_way_when_taken_out_eV": 0.07}], "greatest_kinetic_energy_of_one_of_the_slab's_atoms_eV": {"Si": {"in_the_trajectory": 0.03, "from_a_head-on_collision_of_two_free_atoms": 0.67}, "Ge": {"in_the_trajectory": 0.22, "from_a_head-on_collision_of_two_free_atoms": 0.27}}, "where_the_energy_is_at_the_end_eV": {"the_motion_of_all_that_left": 4.64, "the_motion_of_all_that_stayed": 0.1, "potential_energy": 0.17, "taken_up_by_friction": 0.01, "lost_by_the_total's_error": 0.08}, "some_steps": {"columns": ["fs", "the projectile's depth, Å", "its kinetic energy, eV", "its nearest atom, Å", "the slab's kinetic energy, eV", "the potential energy, eV"], "rows": [[0.3, -3.06, 5.09, "Ge 3.16", 0.0, -0.09], [2.3, -2.43, 5.28, "Ge 2.56", 0.0, -0.29], [4.2, -1.8, 6.25, "Ge 1.96", 0.0, -1.26], [6.0, -1.16, 6.78, "Ge 1.38", 0.0, -1.82], [7.7, -0.66, 2.51, "Ge 1.04", 0.06, 2.45], [8.4, -0.59, 3.93, "Ge 1.12", 0.15, 0.87], [10.4, -0.54, 6.0, "Ge 1.70", 0.23, -1.27], [12.3, -0.53, 5.17, "Ge 2.31", 0.22, -0.43], [18.4, -0.45, 5.71, "Si 2.09", 0.2, -0.96], [23.8, -0.31, 6.04, "Si 1.41", 0.2, -1.31], [31.4, -1.05, 5.74, "Ge 1.84", 0.2, -1.0], [37.5, -1.84, 4.72, "Ge 3.36", 0.17, 0.04], [80.1, null, null, null, 0.1, 0.17]]}}, "the_hardest_collision": {"about": "The step with the greatest force on the projectile, before anything had left. Its potential energy counts from the slab at rest and the projectile far away, and is a single point in each method on r²SCAN's structures. ", "fs": 7.7, "depth_Å": -0.66, "nearest_atom": "Ge", "distance_Å": 1.04, "r²SCAN_force_eV_per_Å": 26.5, "the_projectile's_kinetic_energy_eV": 2.51, "potential_energy_eV": {"r²SCAN": 2.45, "r²SCAN+rVV10": 2.43, "PBEsol": 2.38, "RPBE": 2.7, "HSE06": 2.58}, "the_methods'_spread": "0.32 eV, which is 6% of the impact's energy"}, "starting_structure": {"about": "36 atoms at and beneath the first contact, relaxed in r²SCAN. All places are in Cartesian Å, with x and y from the aim, and z from the host's top. The line of flight crosses x = y = 0 at z = 1.96.", "cell": [[11.067, 11.067, 0.0], [-11.067, 11.067, 0.0], [0.0, 0.0, 23.5]], "r²SCAN_gap_on_these_k-points_eV": 0.59, "atoms": ["Ge -0.47 0.65 0.00", "Ge -5.33 -0.61 -0.01", "Ge 5.74 -0.61 -0.01", "Ge 0.20 5.04 -0.07", "Ge 0.20 -6.02 -0.07", "Si 2.00 3.64 -0.92", "Si -3.51 -1.97 -0.94", "Si -2.26 2.05 -0.95", "Si 3.27 -3.50 -0.97", "Ge -4.41 1.23 -1.45", "Ge -1.35 -1.20 -1.46", "Ge 4.16 4.36 -1.48", "Si 1.19 -4.32 -1.54", "Ge 1.24 1.53 -1.72", "Si -1.43 4.09 -1.74", "Si 4.11 -1.46 -1.75", "Si -4.31 -4.00 -1.75", "Ge -0.06 -2.76 -2.89", "Ge 5.37 2.75 -2.92", "Si -2.87 -5.50 -2.92", "Si 2.69 0.03 -2.97", "Ge -2.88 0.03 -3.10", "Ge 2.64 -5.50 -3.13", "Si -0.13 2.80 -3.23", "Si 5.42 -2.75 -3.23", "Si 1.32 -1.35 -4.30", "Ge -1.52 -4.12 -4.38", "Si 4.00 1.40 -4.41", "Si -1.47 1.39 -4.48", "Ge -4.31 -1.32 -4.57", "Ge 1.24 4.17 -4.58", "Ge -0.07 -0.02 -5.75", "Ge 2.66 -2.71 -5.78", "Ge -2.87 2.78 -5.82", "Si -2.87 -2.74 -5.83", "Si 2.70 2.79 -5.85"]}, "notes_on_the_results": {"doubts": ["The total energy's final error, of 0.08 eV (2% of the impact's energy), is over a tenth of the little that the projectile lost."]}, "run_times": ["r²SCAN relaxation in VASP (144 atoms): 4,425 s on 32 vCPUs (AMD EPYC).", "single points of a free atom or molecule in VASP, in several spin states (r²SCAN) (1 atoms): 30 s on 16 vCPUs (AMD EPYC).", "a leg of a r²SCAN trajectory in VASP, 5 runs (145 atoms): 1,704 to 7,658 s each on 32 vCPUs (AMD EPYC).", "single points in VASP (r²SCAN, r²SCAN+rVV10, PBEsol, RPBE), 2 runs (144 to 145 atoms): 1,087 to 1,728 s each on 32 vCPUs (AMD EPYC, Intel Xeon).", "single points of a free atom or molecule in VASP, in several spin states (r²SCAN, r²SCAN+rVV10, PBEsol, RPBE) (1 atoms): 65 s on 16 vCPUs (AMD EPYC).", "r²SCAN single point in VASP, with Bader's charges by critic2 (144 atoms): 305 s on 32 vCPUs (AMD EPYC).", "single points in VASP (r²SCAN, HSE06), 2 runs (144 to 145 atoms): 2,214 to 7,827 s each on 32 vCPUs (AMD EPYC).", "single points of a free atom or molecule in VASP, in several spin states (r²SCAN, HSE06) (1 atoms): 119 s on 16 vCPUs (AMD EPYC)."]}